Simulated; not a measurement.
{"formula": "Fr3PaTe4", "space_group": "Cmmm", "property": "Bader charges", "method": {"name": "r²SCAN+rVV10, with Bader's analysis of the density", "program": "our DFT code", "known_error": "In our tests on over 100 crystals, our DFT code's and VASP's mean charges of an element differed by 0.01 e in the median, and by about 0.3 e at most, in perchlorates, where our DFT code's match a calculation with all the electrons."}, "notes": ["Sites are numbered by element in the order of the structure's list, and are given only where an element's atoms differ by 0.05 e or more.", "A Bader charge is not an oxidation state: in a salt it's usually smaller, and in an alloy it also counts how the atoms share the space.", "Our own script averages the atoms' charges, and gives any maximum of the density on a bond between two like atoms of a non-metal or metalloid to those atoms.", "The values leave out spin–orbit coupling.", "The remaining notes are on the crystal's structure and ground state.", "Nearly all the compounds of Fr from which the hull is built are copies of like elements' compounds, so a missing competing phase is likelier than usual.", "Few compounds of Pa have been made, so a missing competing phase is likelier than usual.", "The ground state's two gaps alone don't show whether spin–orbit coupling has inverted the bands.", "Without spin–orbit coupling, a narrow gap in r²SCAN+rVV10 of a compound of Sb, Te, Hg or Tl can be too wide as well as too narrow.", "With spin–orbit coupling a gap in r²SCAN+rVV10 is usually too narrow, unless the bands are inverted, so it needn't be nearer the real one than the gap without."], "structure": {"cell": {"a": 10.972, "b": 14.93, "c": 4.729}, "sites": [["Fr", "2a", 0, 0, 0], ["Fr", "4f", 0.25, 0.25, 0.5], ["Pa", "2b", 0.5, 0, 0], ["Te", "4h", 0.314, 0, 0.5], ["Te", "4i", 0, 0.3052, 0]], "relaxed_in": "r²SCAN+rVV10", "starting_structure": "a guess, made by putting other elements into another crystal's structure, with its cell estimated from like compounds, by learned potentials and a fit to DFT's volumes"}, "values": {"mean_charges_e": {"Fr": 0.76, "Pa": 1.93, "Te": -1.05}, "charges_of_unlike_sites_e": {"Fr1": 0.81, "Fr2": 0.74}, "mean_basin_volumes_Å3": {"Fr": 47.6, "Pa": 23.2, "Te": 53.2}}, "ground_state": {"method": "r²SCAN+rVV10", "program": "our DFT code", "energy_above_hull_meV_per_atom": 26, "magnetic_order": "none"}, "notes_on_the_results": {"notes": ["The basins leave out 2% of the cell, where the density is under 0.001 electrons per bohr³."]}, "run_times": {"this_property": ["Our DFT code, r²SCAN+rVV10 single point with Bader charges (8 atoms, 120 k-points): 45 s on 4 vCPUs (AMD EPYC)."]}}